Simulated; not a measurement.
{"material": "amorphous Si₅₉Y₃₄Al₇ oxide", "family": "silicate, aluminate and oxynitride glasses", "design": {"Al": 7, "Mg": 0, "Sr": 0, "La": 0, "Y": 34, "Sc": 0, "Ta": 0, "Ti": 0, "nitrogen": 0}, "nominal_atomic_percent": {"Si": 21.11, "Y": 12.16, "Al": 2.5, "O": 64.22}, "method": "One small cell of this glass, which a learned potential quenched from the melt. r²SCAN in the DFT code relaxed the atoms without spin, in a cell whose volume the potential had set, and HSE06 was run on the result. A gap lies between a cell's highest filled and lowest empty levels at Γ, so tail and defect states count. The formation energy is from the elements' crystals and O₂ and N₂ molecules, with no correction. The quench is many orders of magnitude faster than any real melt's, and the glass has no hydrogen or pores, so a deposited film may be denser or lighter. This composition may crystallise or unmix when it is really melted.", "check_against_measurements": "None of these values has been checked against measurements.", "atoms_in_the_cell": {"Al": 2, "O": 52, "Si": 17, "Y": 10}, "shows_crystalline_order": false, "formation_energy_ev_per_atom": -3.228, "r2scan_gap_ev": 4.74, "hse06_gap_ev": 5.864, "relaxation": {"converged": true, "steps": 6, "energy_change_ev": -0.085, "largest_force_left_ev_per_angstrom": 0.029}, "structure_from_the_learned_potential": {"cubic_cell_side_angstrom": 10.402, "positions_angstrom": {"Al": [[6.929, 1.79, 3.069], [8.484, 2.51, 9.553]], "O": [[0.581, 0.406, 9.086], [2.738, 0.168, 4.759], [1.442, 5.243, 4.046], [1.171, 1.215, 6.663], [1.296, 4.251, 6.552], [6.99, 3.261, 1.979], [2.552, 9.409, 7.18], [4.873, 0.588, 9.496], [2.963, 5.324, 10.127], [5.311, 8.251, 3.934], [3.475, 7.477, 5.676], [3.792, 1.333, 6.949], [2.185, 7.871, 0.126], [7.502, 6.057, 7.982], [6.981, 5.051, 3.946], [0.869, 7.427, 6.143], [5.268, 4.569, 7.976], [8.06, 9.137, 5.651], [0.736, 3.009, 4.042], [8.931, 4.185, 9.785], [7.997, 7.234, 0.021], [8.037, 2.644, 4.3], [9.456, 2.357, 7.98], [9.142, 5.021, 5.568], [9.47, 5.09, 2.938], [0.495, 6.087, 9.335], [7.448, 0.078, 3.332], [6.716, 2.382, 9.536], [0.043, 9.35, 0.776], [8.327, 7.971, 3.379], [6.148, 5.753, 1.544], [6.967, 3.985, 6.313], [10.026, 9.799, 4.032], [5.852, 1.054, 1.561], [2.223, 9.412, 2.299], [3.119, 1.948, 2.613], [3.23, 3.369, 4.892], [0.946, 1.348, 1.181], [1.388, 2.885, 8.89], [5.319, 1.817, 4.025], [2.701, 7.138, 8.18], [5.799, 6.388, 5.962], [0.967, 4.253, 1.519], [5.546, 8.904, 6.535], [8.939, 1.167, 0.161], [4.666, 4.159, 2.91], [6.959, 0.68, 7.081], [5.602, 7.248, 9.338], [4.89, 8.872, 1.189], [4.487, 2.958, 0.144], [7.542, 8.714, 8.204], [0.561, 7.2, 2.134]], "Si": [[2.618, 0.448, 6.358], [6.247, 4.523, 2.611], [1.264, 8.45, 1.42], [7.21, 7.358, 9.013], [2.292, 7.843, 6.725], [0.464, 4.326, 3.022], [5.055, 7.76, 5.457], [7.937, 4.116, 4.918], [4.086, 2.801, 3.61], [5.543, 1.681, 0.106], [8.451, 9.465, 4.087], [1.746, 3.954, 5.091], [7.053, 9.525, 6.857], [0.584, 1.724, 8.105], [6.333, 5.329, 7.035], [2.033, 6.51, 9.545], [10.378, 0.475, 0.208]], "Y": [[9.553, 5.734, 0.742], [5.093, 5.046, 10.079], [4.327, 10.149, 2.918], [10.134, 6.911, 4.319], [4.172, 8.944, 9.582], [1.136, 0.756, 3.359], [5.594, 2.196, 7.449], [2.309, 2.989, 0.423], [9.977, 4.67, 7.749], [6.604, 7.86, 1.985]]}}, "structure_relaxed_by_dft": {"cubic_cell_side_angstrom": 10.402, "positions_angstrom": {"Al": [[6.931, 1.788, 3.101], [8.485, 2.497, 9.561]], "O": [[0.571, 0.386, 9.068], [2.74, 0.171, 4.765], [1.443, 5.259, 4.047], [1.185, 1.218, 6.66], [1.271, 4.201, 6.531], [7.01, 3.25, 2.013], [2.545, 9.404, 7.184], [4.834, 0.594, 9.536], [2.965, 5.363, 10.149], [5.332, 8.246, 3.939], [3.48, 7.494, 5.665], [3.806, 1.309, 6.949], [2.183, 7.899, 0.1], [7.501, 6.055, 8.005], [6.962, 5.053, 3.961], [0.878, 7.427, 6.134], [5.253, 4.58, 7.971], [8.063, 9.136, 5.652], [0.733, 3.023, 3.988], [8.901, 4.187, 9.776], [7.993, 7.237, 0.024], [8.047, 2.654, 4.326], [9.466, 2.362, 7.988], [9.138, 5.049, 5.562], [9.474, 5.124, 2.919], [0.503, 6.079, 9.338], [7.44, 0.081, 3.346], [6.716, 2.359, 9.539], [0.032, 9.338, 0.772], [8.311, 7.978, 3.378], [6.171, 5.722, 1.535], [6.978, 3.995, 6.332], [10.024, 9.773, 4.016], [5.831, 1.07, 1.578], [2.231, 9.43, 2.278], [3.129, 1.936, 2.595], [3.217, 3.339, 4.882], [0.958, 1.324, 1.161], [1.39, 2.86, 8.903], [5.314, 1.819, 4.042], [2.71, 7.111, 8.163], [5.807, 6.401, 5.977], [0.94, 4.255, 1.492], [5.551, 8.922, 6.523], [8.949, 1.162, 0.168], [4.667, 4.139, 2.898], [6.968, 0.681, 7.094], [5.603, 7.249, 9.346], [4.915, 8.884, 1.2], [4.494, 2.973, 0.139], [7.534, 8.725, 8.215], [0.568, 7.209, 2.125]], "Si": [[2.622, 0.442, 6.364], [6.245, 4.51, 2.619], [1.265, 8.462, 1.411], [7.208, 7.365, 9.017], [2.294, 7.842, 6.72], [0.477, 4.361, 3.004], [5.063, 7.766, 5.466], [7.934, 4.131, 4.929], [4.084, 2.789, 3.602], [5.54, 1.689, 0.12], [8.445, 9.467, 4.089], [1.736, 3.951, 5.067], [7.056, 9.53, 6.859], [0.584, 1.71, 8.1], [6.335, 5.332, 7.048], [2.034, 6.527, 9.532], [10.384, 0.454, 0.191]], "Y": [[9.552, 5.73, 0.727], [5.078, 5.046, 10.068], [4.336, 10.16, 2.921], [10.138, 6.94, 4.312], [4.191, 8.959, 9.595], [1.129, 0.76, 3.365], [5.593, 2.194, 7.449], [2.297, 2.964, 0.436], [9.968, 4.657, 7.743], [6.599, 7.82, 2.003]]}}, "run_times": ["a learned potential's quench at 7 K/ps in LAMMPS, 4 melts to a run, 4 runs (397 to 402 atoms): 3,444 to 3,635 s each on 4 vCPUs (AMD EPYC).", "a learned potential's quench of 6 small cells in LAMMPS (81 atoms): 241 s on 4 vCPUs (AMD EPYC).", "r²SCAN relaxation, 6 runs (81 atoms): 20 to 49 s each on 16 vCPUs (AMD EPYC, Intel Xeon).", "r²SCAN single point, 6 runs (81 atoms): 6 to 11 s each on 16 vCPUs (AMD EPYC, Intel Xeon).", "HSE06 single point, 6 runs (81 atoms): 11 to 45 s each on 16 vCPUs (AMD EPYC, Intel Xeon)."]}